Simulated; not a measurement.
{"formula": "Ni8In2Bi", "space_group": "P4/mmm", "property": "magnetic ground state among collinear orders", "method": {"name": "r²SCAN", "program": "dft", "known_error": "On metals of V to Ni other than oxides and halides in our tests, it told rightly whether a magnet has a net moment or is an antiferromagnet in 82 of 96, made strong magnets' net moments 14% too large on average, and gave moments to 13 of 22 that have no magnetic order. Its competing phases and elements may have used any of our builds. Put on one zero, their energies agreed within 0.13 meV per atom in nine of ten, but about one magnetic run in fifty ended in another state."}, "notes": ["The moments are spins alone, and a site's is that within a sphere whose radius is about 0.4 of its atom's shortest bond.", "A label such as Ni1 counts that element's sites, in the structure's order.", "The values with spin–orbit coupling rest on a further run, with no atom moved and the spins started along c. All the others leave it out.", "Plain r²SCAN's moments in the antiferromagnetic metals that we tested were about right where the measured ones are large, but 1 to 2 μB too high where those are about 2 μB or less. Plain r²SCAN also gives moments, small or large, to many metals that have no magnetic order."], "caution": "Some of these results are doubtful; see the notes after them.", "values": {"magnetic_order": "antiferromagnetic", "kind_of_order_is_decided_in_this_method": false, "net_moment_μB_per_formula_unit": 0.0, "site_moments_μB": {"Ni1": [0.29, -0.29], "Ni2": [0.22, -0.22], "Ni3": [0.14, -0.14]}, "with_spin_orbit": {"sizes_of_spin_moments_μB": {"Ni": {"from": 0.14, "to": 0.28}}}, "without_it_on_the_same_k_points": {"sizes_of_spin_moments_μB": {"Ni": {"from": 0.14, "to": 0.28}}}, "list_of_orders": [{"order": "the ground state's order (spins opposed in none of the Ni2–Ni2 pairs at 7.40 Å and all at 7.43 Å)", "energy_meV_per_magnetic_atom": -3.9}, {"order": "parallel spins", "energy_meV_per_magnetic_atom": 0}, {"order": "no moments", "energy_meV_per_magnetic_atom": 8.8}]}, "structure": {"cell": {"a": 3.699, "c": 11.073}, "sites": [["Ni", "2e", 0, 0.5, 0.5], ["Ni", "2g", 0, 0, 0.3355], ["Ni", "4i", 0, 0.5, 0.1695], ["In", "2h", 0.5, 0.5, 0.3334], ["Bi", "1a", 0, 0, 0]], "relaxed_in": "r²SCAN", "starting_structure": "a guess, made by putting other elements into a structure that a learned potential had relaxed, and scaling its cell"}, "ground_state": {"method": "r²SCAN", "program": "dft", "energy_above_hull_meV_per_atom": 123}, "notes_on_the_results": {"notes": ["By their coarse meshes of k-points, the list's energies can be several meV off.", "The magnetic order is undecided, since the lowest states are too close to rank with confidence. One of them has a net moment of 1.1 μB per formula unit, and the values are for another. Spins are parallel out to 7.40 Å, and opposed in all of the Ni2–Ni2 pairs at 7.43 Å and in none of the Ni1–Ni2 pairs at 7.84 Å. The spins form (001) layers 1.8 to 7.4 Å apart, three up and three down. DFT often gives a metal weak moments that the real one lacks, so this one's may not be real.", "This is the lowest state found from 13 collinear starts. The list's distances and energies, per magnetic atom, are from rougher runs with fewer k-points, on the structure relaxed from parallel spins. With the full k-points, and relaxed only where that promised a gain, this state lies 2.6 meV per magnetic atom below parallel spins. Relaxing this order promised next to no gain, so its structure is the one to which the parallel start relaxed. The atoms that count as magnetic here are half of the Ni."]}}